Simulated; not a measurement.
{"series": "Selective deposition: each precursor on a layer of SiMe₃(NMe₂) [(dimethylamino)trimethylsilane] on bare Cu(100)", "what_changes": "the precursor", "about": "These values are gathered from the members' own records, and the series may have further members that aren't given here. A pair of members is compared in the methods that have both. The methods disagree on it if two put it in opposite orders, each by more than any stated margin, and it's otherwise too close to tell if one is within that margin. Signs are counted likewise. A percentage is null where the mean size is within the margin. Agreement between methods doesn't show that they're right.", "quantities": [{"quantity": "the whole precursor's adsorption energy on the full layer, in eV", "methods_and_checks": ["Plane-wave PAW DFT on slabs in the DFT code. Learned potentials proposed the structures, r²SCAN+rVV10 converged them, and any other method is a single point on those. Energies have no zero-point terms. Each member has the fastest of its searched reactions, by transition-state theory at 250 °C and 10 Pa, so the sort can change along the series. A product can fall back until its by-product leaves, or until a further step uses it up, which is assumed to take a second. An H atom that splits off an arriving molecule on a metal is assumed not to return. The layer is one packing in a small periodic cell, on an ideal slab, and a missing molecule repeats in every cell. A real layer has a range of gaps, and boundaries and dirt, and can spread aside to make room. A co-reactant can also change it, as by hydrolysing a silane's remaining ligands. So these numbers don't say whether a real film grows. No barrier in a layer has been checked against a measurement. Forty cases on layers were searched again, from another seed and with twice the effort. In r²SCAN+rVV10, 76 bound states moved by 0.06 eV on average (5% of the binding), and three were lower by 0.2 to 0.9 eV. 126 reactions' tops moved by 0.15 eV (13% of their mean distance from the gas's level): 12 were lower by 0.2 to 1.3 eV, and 14 higher by 0.2 to 1.0. So the fastest rate at 250 °C moved over a hundredfold on 17 of 75 faces. Both searches share their potentials and their rules for sites, and can miss the same path. These are calculated steps on ideal slabs, and no forecast of whether or where a film grows, even where the methods agree. A rule that we built on such steps called 22 of 50 published cases of selective deposition rightly (44%), where always saying “no selectivity” gets 25."], "members": [{"member": "HfCl₄ [hafnium tetrachloride]", "note": "It binds more strongly beyond a barrier to its entry.", "r²SCAN+rVV10": -1.05, "rev-vdW-DF2": -0.74, "optB88-vdW": -0.99}, {"member": "MoCl₅ [molybdenum pentachloride]", "note": "It's held by a transfer of charge, with no bond, and so this depends on its coverage.", "r²SCAN+rVV10": -2.11, "rev-vdW-DF2": -1.45, "optB88-vdW": -1.69}, {"member": "MoO₂Cl₂ [dichlorodioxomolybdenum]", "r²SCAN+rVV10": -1.87, "rev-vdW-DF2": -1.2, "optB88-vdW": -1.41}, {"member": "Ru(EtCp)₂ [bis(ethylcyclopentadienyl)ruthenium]", "r²SCAN+rVV10": -0.81, "rev-vdW-DF2": -0.73, "optB88-vdW": -1.05}, {"member": "Ru(tmm)(CO)₃ [tricarbonyl(trimethylenemethane)ruthenium]", "r²SCAN+rVV10": -0.58, "rev-vdW-DF2": -0.48, "optB88-vdW": -0.74}], "agreement": {"margin": 0.1, "all methods": {"on_each_member's_sign": {"agree": 5, "disagree": 0}, "on_each_pair's_order": {"agree": 9, "disagree": 0, "too_close_to_tell": 1}}, "rev-vdW-DF2 against r²SCAN+rVV10": {"on_each_member's_sign": {"agree": 5, "disagree": 0}, "on_each_pair's_order": {"agree": 9, "disagree": 0, "too_close_to_tell": 1}, "mean_difference": 0.364, "mean_absolute_difference_as_percent_of_the_mean_size": 28.3, "mean_absolute_difference_in_changes_between_members_as_percent_of_their_mean_size": 42.2}, "optB88-vdW against r²SCAN+rVV10": {"on_each_member's_sign": {"agree": 5, "disagree": 0}, "on_each_pair's_order": {"agree": 9, "disagree": 0, "too_close_to_tell": 1}, "mean_difference": 0.108, "mean_absolute_difference_as_percent_of_the_mean_size": 20.9, "mean_absolute_difference_in_changes_between_members_as_percent_of_their_mean_size": 48.1}}}, {"quantity": "the energy of the fastest reaction's top on the full layer, from the reactants, in eV"}, {"quantity": "the whole precursor's adsorption energy on the layer with one molecule missing, in eV", "methods_and_checks": ["Plane-wave PAW DFT on slabs in the DFT code. Learned potentials proposed the structures, r²SCAN+rVV10 converged them, and any other method is a single point on those. Energies have no zero-point terms. Each member has the fastest of its searched reactions, by transition-state theory at 250 °C and 10 Pa, so the sort can change along the series. A product can fall back until its by-product leaves, or until a further step uses it up, which is assumed to take a second. An H atom that splits off an arriving molecule on a metal is assumed not to return. The layer is one packing in a small periodic cell, on an ideal slab, and a missing molecule repeats in every cell. A real layer has a range of gaps, and boundaries and dirt, and can spread aside to make room. A co-reactant can also change it, as by hydrolysing a silane's remaining ligands. So these numbers don't say whether a real film grows. No barrier in a layer has been checked against a measurement. Forty cases on layers were searched again, from another seed and with twice the effort. In r²SCAN+rVV10, 76 bound states moved by 0.06 eV on average (5% of the binding), and three were lower by 0.2 to 0.9 eV. 126 reactions' tops moved by 0.15 eV (13% of their mean distance from the gas's level): 12 were lower by 0.2 to 1.3 eV, and 14 higher by 0.2 to 1.0. So the fastest rate at 250 °C moved over a hundredfold on 17 of 75 faces. Both searches share their potentials and their rules for sites, and can miss the same path. These are calculated steps on ideal slabs, and no forecast of whether or where a film grows, even where the methods agree. A rule that we built on such steps called 22 of 50 published cases of selective deposition rightly (44%), where always saying “no selectivity” gets 25."], "members": [{"member": "HfCl₄ [hafnium tetrachloride]", "r²SCAN+rVV10": -1.88, "rev-vdW-DF2": -1.32, "optB88-vdW": -1.48}, {"member": "MoCl₅ [molybdenum pentachloride]", "r²SCAN+rVV10": -4.73, "rev-vdW-DF2": -3.43, "optB88-vdW": -3.61}, {"member": "MoO₂Cl₂ [dichlorodioxomolybdenum]", "note": "No sound bound state of the whole precursor was found, but a pose reacted as DFT relaxed it."}, {"member": "Ru(EtCp)₂ [bis(ethylcyclopentadienyl)ruthenium]", "r²SCAN+rVV10": -1.13, "rev-vdW-DF2": -0.88, "optB88-vdW": -1.19}, {"member": "Ru(tmm)(CO)₃ [tricarbonyl(trimethylenemethane)ruthenium]", "r²SCAN+rVV10": -1.5, "rev-vdW-DF2": -0.79, "optB88-vdW": -0.85}], "agreement": {"margin": 0.1, "all methods": {"on_each_member's_sign": {"agree": 4, "disagree": 0}, "on_each_pair's_order": {"agree": 5, "disagree": 1}}, "rev-vdW-DF2 against r²SCAN+rVV10": {"on_each_member's_sign": {"agree": 4, "disagree": 0}, "on_each_pair's_order": {"agree": 5, "disagree": 0, "too_close_to_tell": 1}, "mean_difference": 0.705, "mean_absolute_difference_as_percent_of_the_mean_size": 30.5, "mean_absolute_difference_in_changes_between_members_as_percent_of_their_mean_size": 29.5}, "optB88-vdW against r²SCAN+rVV10": {"on_each_member's_sign": {"agree": 4, "disagree": 0}, "on_each_pair's_order": {"agree": 5, "disagree": 1}, "mean_difference": 0.528, "mean_absolute_difference_as_percent_of_the_mean_size": 24.1, "mean_absolute_difference_in_changes_between_members_as_percent_of_their_mean_size": 33.9}}}, {"quantity": "the energy of the fastest reaction's top on the layer with one molecule missing, from the reactants, in eV"}]}